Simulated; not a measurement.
{"material": "P6₃mc CdSe(11-20) on I4/mmm Ca₂ZnN₂(001)", "family": "junctions of semiconductors and insulators", "design": {"substrate": "Ca2ZnN2", "film": "CdSe", "fit": 1}, "method": "One abrupt interface between two stoichiometric slabs in vacuum, at 0 K, with the film strained to the substrate. Indices are on the axes of each space group's standard setting. Each crystal was relaxed beforehand in r²SCAN+rVV10 in VASP. The learned potential PET-MAD ranked its faces and endings, and with D3 chose the arrangement, and but for magnetic metals and some other magnets set the film's thinning and inner displacements and each slab's far face, which DFT holds as they are. r²SCAN+rVV10 in our DFT code (PAW, 480 eV, dipole correction) relaxed up to 6 Å on each side of the interface, and the same atoms of each slab alone, for up to three pairs of endings. The values are those of the pair with the highest work of separation less the cost of its two cuts, which is the potential's less what the bare slabs gain in DFT. Band edges are those of the unstrained bulk crystals in HSE06, plus any spin–orbit shift from r²SCAN in VASP, lined up by the atoms' potentials in each slab's middle, and followed to the interface along any field there.", "check_against_measurements": {"summary": "The valence offsets were compared with published measurements on 103 pairs, whatever face was measured, and the conduction offsets on 40, many of them derived from measured gaps. They were 0.91 and 0.93 eV off (root mean square). Half of the valence offsets were within 0.38 eV, but 19 missed by over 1 eV, and the worst by 3.9 eV. Sorted afterwards, those with a face that is said to be made neutral by a partly filled plane, or with a warning of a field, did no better than predicting no change, and those with a gap of over 6 eV were about 1.2 eV off. The work and the dipole are unchecked. About a fifth of the library was added after this comparison: most of its magnets, ordered alloys and semimetals, every crystal of over 24 atoms, and those with Pr, Nd or a noble gas.", "properties": {"valence offset": {"bar": "missed, with a mean error in a change of 0.92 eV, against a bar of 0.35 and 1.76 for predicting no change", "least_change_taken_as_resolved": "0.95 eV"}, "conduction offset": {"bar": "missed, with a mean error in a change of 0.70 eV, against a bar of 0.35 and 1.42 for predicting no change", "least_change_taken_as_resolved": "0.95 eV"}}}, "known_limit": "Our DFT code often warns that a k-mesh, which is shifted off Γ, lacks the crystal's symmetry. For 107 bulk crystals with that warning, the HSE06 gaps were within 0.1 eV of VASP's. Its effect on the slabs is untested.", "warnings": ["Nothing tests how far the two crystals would react in time, or whether this interface could be grown. Other faces, endings or oxygen contents can give very different values."], "caution": "Some of these results are doubtful; see the notes after them.", "substrate": {"formula": "Ca2ZnN2", "space_group": "I4/mmm", "lattice_lengths_A": [3.563, 3.563, 12.53], "face": "(001)", "cells_in_the_ending": 1, "outer_planes_before_relaxing": "CaN, Zn at 2.0 Å", "on_the_relaxed_bare_face": "each element's outermost atom lies at a depth of 0.0 Å for Ca, 0.2 Å for N and 2.0 Å for Zn", "hse06_gap_eV": 1.6, "r2scan_rvv10_gap_without_spin_orbit_coupling_eV": 0.94, "spin_orbit_coupling_included": true, "bare_ionisation_energy_eV": 2.53, "bare_electron_affinity_eV": 0.93}, "film": {"formula": "CdSe", "space_group": "P6_3mc", "lattice_lengths_A": [4.328, 4.328, 7.049], "face": "(11-20)", "cells_in_the_ending": 1, "outer_planes_before_relaxing": "Cd₂Se₂, Cd₂Se₂ at 2.2 Å", "on_the_relaxed_bare_face": "each element's outermost atom lies at a depth of 0.0 Å for Se and 0.7 Å for Cd", "note": "The lattice lengths are the unstrained crystal's, and the bare levels the strained film's.", "hse06_gap_eV": 1.46, "r2scan_rvv10_gap_without_spin_orbit_coupling_eV": 1.08, "spin_orbit_coupling_included": true, "bare_ionisation_energy_eV": 6.08, "bare_electron_affinity_eV": 4.62}, "fit": "1 cell of CdSe(11-20) on 4 of Ca₂ZnN₂(001), with [1-100] along [010], in 50.8 Å² and 124 atoms; the film is strained by +1.1% and −4.9% in the plane and +2.4% along its normal", "values": {"valence_offset_eV": -1.1, "conduction_offset_eV": -1.24, "work_of_separation_J_per_m2": 0.66, "shortest_distance_across_A": 2.32, "interface_dipole_eV": 2.46, "alignment": "staggered (type II), with the lower conduction edge in CdSe and the higher valence edge in Ca₂ZnN₂"}, "standard_errors": {"valence_offset_eV": 0.2, "conduction_offset_eV": 0.2, "interface_dipole_eV": 0.2}, "definitions": {"valence_offset_eV": "The film's valence edge less the substrate's.", "conduction_offset_eV": "The film's conduction edge less the substrate's.", "work_of_separation_J_per_m2": "The energy to part the interface into two relaxed slabs, with the film still strained.", "shortest_distance_across_A": "The shortest distance between an atom of the substrate and one of the film.", "interface_dipole_eV": "How far joining raises the film's levels against the substrate's, from where a common vacuum level puts them.", "standard_errors": "Rough allowances for tied endings, a field in a slab, charge in r²SCAN's bands or a semimetal's gap on the k-mesh. They aren't statistical, and leave out the method's own error."}, "search": ["the learned potential PET-MAD, with D3's dispersion, relaxed 32 placings, and has a work of separation of 0.68 J/m² for this one", "Ca₂ZnN₂ ends, before relaxing and in one cell of its face, in CaN, Zn at 2.0 Å", "CdSe ends, before relaxing and in one cell of its face, in Cd₂Se₂, Cd₂Se₂ at 2.2 Å"], "other_endings": [], "bonding": "shortest distance across 2.32 Å (Cd–N, the film's atom first); contacts within 1.17 times their covalent radii and 0.7 Å of both atoms' shortest: Cd–N 3.9 per nm² at 2.32 Å, Se–Ca 7.9 per nm² at 3.02–3.26 Å", "structure": {"cell_A": [[7.127, 0.0, 0.0], [0.0, 7.127, 0.0], [0.0, 0.0, 61.44]], "symbols": "Ca N Zn N Ca Ca N Zn N Ca Ca N Zn N Ca Ca N Zn N Ca Ca N Zn N Ca Ca N Zn N Ca Ca N Zn N Ca Ca N Zn N Ca Ca N Zn N Ca Ca N Zn N Ca Ca N Zn N Ca Ca N Zn N Ca Ca N Zn N Ca Ca N Zn N Ca Ca N Zn N Ca Ca N Zn N Ca Cd Cd Se Se Cd Cd Se Se Cd Cd Se Se Cd Cd Se Se Cd Cd Se Se Cd Cd Se Se Cd Cd Se Se Cd Cd Se Se Cd Cd Se Se Cd Cd Se Se Cd Cd Se Se", "substrate_atoms": 80, "positions_from_the_learned_potential_A": [[0.0, 0.0, 6.94], [1.78, 1.78, 7.18], [1.78, 1.78, 9.01], [1.78, 1.78, 10.83], [0.0, 7.13, 11.03], [1.78, 1.78, 13.2], [3.56, 3.56, 13.41], [0.0, 0.0, 15.24], [0.0, 0.0, 17.06], [1.78, 1.78, 17.28], [0.0, 0.0, 19.46], [1.78, 1.78, 19.68], [1.78, 1.78, 21.5], [1.78, 1.78, 23.33], [0.0, 0.0, 23.54], [1.78, 1.78, 25.73], [3.57, 3.56, 26.14], [7.09, 7.12, 27.97], [0.02, 0.04, 29.85], [1.88, 1.73, 29.79], [0.0, 3.56, 6.94], [1.78, 5.35, 7.18], [1.78, 5.35, 9.01], [1.78, 5.34, 10.83], [0.0, 3.56, 11.03], [1.78, 5.34, 13.2], [3.56, 7.13, 13.41], [0.0, 3.56, 15.24], [0.0, 3.56, 17.06], [1.78, 5.34, 17.28], [0.0, 3.56, 19.46], [1.78, 5.34, 19.68], [1.78, 5.34, 21.5], [1.78, 5.34, 23.33], [0.0, 3.56, 23.54], [1.79, 5.35, 25.74], [3.55, 7.11, 25.78], [7.07, 3.63, 27.58], [6.98, 3.74, 29.35], [1.68, 5.29, 29.79], [3.56, 0.0, 6.94], [5.34, 1.78, 7.18], [5.35, 1.78, 9.01], [5.35, 1.78, 10.83], [3.56, 7.13, 11.03], [5.34, 1.78, 13.2], [7.13, 3.56, 13.41], [3.56, 0.0, 15.24], [3.56, 0.0, 17.06], [5.34, 1.78, 17.28], [3.56, 0.0, 19.46], [5.34, 1.78, 19.68], [5.34, 1.78, 21.5], [5.34, 1.78, 23.33], [3.56, 0.0, 23.54], [5.35, 1.79, 25.74], [0.01, 3.55, 25.78], [3.63, 0.06, 27.58], [3.7, 0.18, 29.35], [5.47, 1.94, 30.01], [3.56, 3.56, 6.94], [5.34, 5.35, 7.18], [5.35, 5.35, 9.01], [5.35, 5.34, 10.83], [3.56, 3.56, 11.03], [5.34, 5.34, 13.2], [7.13, 7.13, 13.41], [3.56, 3.56, 15.24], [3.56, 3.56, 17.06], [5.34, 5.34, 17.28], [3.56, 3.56, 19.46], [5.34, 5.34, 19.68], [5.34, 5.34, 21.5], [5.34, 5.34, 23.33], [3.56, 3.56, 23.54], [5.34, 5.35, 25.74], [7.12, 7.13, 26.14], [3.6, 3.56, 27.97], [3.53, 3.61, 29.85], [5.22, 5.51, 30.01], [2.54, 3.92, 53.81], [1.03, 0.35, 53.81], [3.2, 6.29, 54.5], [0.37, 2.73, 54.5], [6.52, 3.5, 52.19], [4.18, 7.06, 52.2], [6.66, 6.18, 52.08], [4.04, 2.61, 52.09], [2.96, 3.54, 49.86], [0.61, 7.1, 49.86], [3.08, 6.18, 49.93], [0.5, 2.62, 49.93], [6.55, 3.51, 47.69], [4.14, 7.08, 47.69], [6.6, 6.16, 47.69], [4.09, 2.6, 47.69], [2.99, 3.51, 45.47], [0.58, 7.08, 45.47], [3.04, 6.16, 45.47], [0.53, 2.6, 45.47], [6.55, 3.51, 43.26], [4.14, 7.08, 43.25], [6.6, 6.16, 43.25], [4.09, 2.6, 43.26], [2.99, 3.51, 41.04], [0.58, 7.08, 41.04], [3.04, 6.16, 41.04], [0.53, 2.6, 41.04], [6.55, 3.51, 38.82], [4.14, 7.08, 38.82], [6.6, 6.16, 38.82], [4.09, 2.6, 38.82], [3.04, 3.47, 36.56], [0.54, 7.04, 36.57], [3.0, 6.11, 36.66], [0.57, 2.55, 36.67], [6.62, 3.51, 34.52], [4.08, 7.07, 34.51], [6.56, 6.16, 34.32], [4.15, 2.59, 34.31], [3.06, 3.63, 32.15], [0.5, 0.06, 32.15], [3.04, 6.27, 32.27], [0.53, 2.7, 32.27]], "relaxed_positions_A": [[0.0, 0.0, 6.94], [1.78, 1.78, 7.18], [1.78, 1.78, 9.01], [1.78, 1.78, 10.83], [0.0, 7.13, 11.03], [1.78, 1.78, 13.2], [3.56, 3.56, 13.41], [0.0, 0.0, 15.24], [0.0, 0.0, 17.06], [1.78, 1.78, 17.28], [0.0, 0.0, 19.46], [1.78, 1.78, 19.68], [1.78, 1.78, 21.5], [1.78, 1.78, 23.33], [0.0, 0.0, 23.54], [1.78, 1.78, 25.74], [3.57, 3.56, 26.14], [7.08, 7.11, 27.97], [0.02, 0.03, 29.87], [1.88, 1.73, 29.79], [0.0, 3.56, 6.94], [1.78, 5.35, 7.18], [1.78, 5.35, 9.01], [1.78, 5.34, 10.83], [0.0, 3.56, 11.03], [1.78, 5.34, 13.2], [3.56, 7.13, 13.41], [0.0, 3.56, 15.24], [0.0, 3.56, 17.06], [1.78, 5.34, 17.28], [0.0, 3.56, 19.46], [1.78, 5.34, 19.68], [1.78, 5.34, 21.5], [1.78, 5.34, 23.33], [0.0, 3.56, 23.54], [1.79, 5.35, 25.74], [3.56, 7.11, 25.79], [7.06, 3.62, 27.6], [7.0, 3.72, 29.37], [1.68, 5.29, 29.79], [3.56, 0.0, 6.94], [5.34, 1.78, 7.18], [5.35, 1.78, 9.01], [5.35, 1.78, 10.83], [3.56, 7.13, 11.03], [5.34, 1.78, 13.2], [7.13, 3.56, 13.41], [3.56, 0.0, 15.24], [3.56, 0.0, 17.06], [5.34, 1.78, 17.28], [3.56, 0.0, 19.46], [5.34, 1.78, 19.68], [5.34, 1.78, 21.5], [5.34, 1.78, 23.33], [3.56, 0.0, 23.54], [5.35, 1.78, 25.74], [0.01, 3.55, 25.79], [3.63, 0.06, 27.6], [3.69, 0.17, 29.37], [5.47, 1.93, 30.01], [3.56, 3.56, 6.94], [5.34, 5.35, 7.18], [5.35, 5.35, 9.01], [5.35, 5.34, 10.83], [3.56, 3.56, 11.03], [5.34, 5.34, 13.2], [7.13, 7.13, 13.41], [3.56, 3.56, 15.24], [3.56, 3.56, 17.06], [5.34, 5.34, 17.28], [3.56, 3.56, 19.46], [5.34, 5.34, 19.68], [5.34, 5.34, 21.5], [5.34, 5.34, 23.33], [3.56, 3.56, 23.54], [5.34, 5.35, 25.74], [7.12, 7.13, 26.14], [3.61, 3.55, 27.97], [3.54, 3.6, 29.87], [5.22, 5.5, 30.01], [2.54, 3.93, 53.84], [1.03, 0.37, 53.83], [3.2, 6.31, 54.52], [0.37, 2.74, 54.52], [6.52, 3.52, 52.22], [4.18, 7.08, 52.22], [6.66, 6.19, 52.11], [4.04, 2.63, 52.11], [2.96, 3.56, 49.89], [0.61, 7.12, 49.88], [3.08, 6.2, 49.95], [0.5, 2.64, 49.95], [6.55, 3.53, 47.71], [4.14, 7.1, 47.71], [6.6, 6.18, 47.71], [4.09, 2.62, 47.71], [2.99, 3.53, 45.5], [0.58, 7.1, 45.49], [3.04, 6.18, 45.49], [0.53, 2.62, 45.5], [6.55, 3.53, 43.28], [4.14, 7.1, 43.28], [6.6, 6.18, 43.28], [4.09, 2.62, 43.28], [2.99, 3.53, 41.06], [0.58, 7.1, 41.06], [3.04, 6.18, 41.06], [0.53, 2.62, 41.06], [6.55, 3.53, 38.85], [4.14, 7.1, 38.84], [6.6, 6.18, 38.84], [4.09, 2.62, 38.85], [3.03, 3.48, 36.57], [0.54, 7.05, 36.57], [3.0, 6.13, 36.7], [0.57, 2.56, 36.7], [6.62, 3.52, 34.53], [4.08, 7.09, 34.53], [6.56, 6.17, 34.34], [4.14, 2.61, 34.34], [3.08, 3.62, 32.14], [0.49, 0.06, 32.14], [3.04, 6.27, 32.3], [0.53, 2.71, 32.3]], "largest_force_eV_per_A": 0.065}, "notes_on_the_results": {"warnings": ["In r²SCAN's narrower gaps the two crystals' bands overlap, so charge that passes between them may make the offsets too small."]}, "run_times": ["structure search with the learned potential PET-MAD and D3 (124 atoms): 150 s on 16 vCPUs (Intel Xeon).", "r²SCAN+rVV10 potentials and edges of a bulk crystal in our DFT code, 2 runs (4 to 5 atoms): 6 to 7 s each on 16 vCPUs (AMD EPYC, Intel Xeon).", "HSE06 band edges of a bulk crystal in our DFT code, 2 runs (4 to 5 atoms): 6 to 26 s each on 16 vCPUs (AMD EPYC, Intel Xeon).", "r²SCAN+rVV10 relaxation of a slab in our DFT code, 3 runs (44 to 124 atoms): 25 to 280 s each on 16 vCPUs (AMD EPYC).", "r²SCAN+rVV10 single point of a slab in our DFT code, 3 runs (44 to 124 atoms): 92 to 415 s each on 16 vCPUs (AMD EPYC, Intel Xeon)."]}